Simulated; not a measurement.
{"material": "I4/mmm Bi₂O₂Se(112) on Pnma Ca₂GeO₄(100)", "family": "junctions of semiconductors and insulators", "design": {"substrate": "Ca2GeO4", "film": "Bi2O2Se", "fit": 1}, "method": "One abrupt interface between two stoichiometric slabs in vacuum, at 0 K, with the film strained to the substrate. Indices are on the axes of each space group's standard setting. Each crystal was relaxed beforehand in r²SCAN+rVV10 in VASP. The learned potential PET-MAD ranked its faces and endings, and with D3 chose the arrangement, and but for magnetic metals and some other magnets set the film's thinning and inner displacements and each slab's far face, which DFT holds as they are. r²SCAN+rVV10 in our DFT code (PAW, 480 eV, dipole correction) relaxed up to 6 Å on each side of the interface, and the same atoms of each slab alone, for up to three pairs of endings. The values are those of the pair with the highest work of separation less the cost of its two cuts, which is the potential's less what the bare slabs gain in DFT. Band edges are those of the unstrained bulk crystals in HSE06, plus any spin–orbit shift, lined up by the atoms' potentials in each slab's middle, and followed to the interface along any field there. The spin–orbit shifts of Bi₂O₂Se are HSE06's own, on that build. They're how far the whole zone's edges move, against the mean potential, when the coupling is turned on. The spin–orbit shifts of Ca₂GeO₄ are from r²SCAN in VASP. A bare slab's levels follow its field only until a band edge reaches the Fermi level, but the dipole follows it all the way, as the joined cell's levels do.", "check_against_measurements": {"summary": "The valence offsets were compared with published measurements on 103 pairs, whatever face was measured, and the conduction offsets on 40, many of them derived from measured gaps. They were 0.91 and 0.93 eV off (root mean square). Half of the valence offsets were within 0.38 eV, but 19 missed by over 1 eV, and the worst by 3.9 eV. Sorted afterwards, those with a face that is said to be made neutral by a partly filled plane, or with a warning of a field, did no better than predicting no change, and those with a gap of over 6 eV were about 1.2 eV off. The work and the dipole are unchecked. About a fifth of the library was added after this comparison: most of its magnets, ordered alloys and semimetals, every crystal of over 24 atoms, and those with Pr, Nd or a noble gas.", "properties": {"valence offset": {"bar": "missed, with a mean error in a change of 0.92 eV, against a bar of 0.35 and 1.76 for predicting no change", "least_change_taken_as_resolved": "0.95 eV"}, "conduction offset": {"bar": "missed, with a mean error in a change of 0.70 eV, against a bar of 0.35 and 1.42 for predicting no change", "least_change_taken_as_resolved": "0.95 eV"}}}, "known_limit": "Our DFT code often warns that a k-mesh, which is shifted off Γ, lacks the crystal's symmetry. For 107 bulk crystals with that warning, the HSE06 gaps were within 0.1 eV of VASP's. Its effect on the slabs is untested.", "warnings": ["Only those faces of Ca₂GeO₄ that have small cells were tried, so it may have one of lower energy.", "Nothing tests how far the two crystals would react in time, or whether this interface could be grown. Other faces, endings or oxygen contents can give very different values."], "caution": "Some of these results are doubtful; see the notes after them.", "substrate": {"formula": "Ca2GeO4", "space_group": "Pnma", "lattice_lengths_A": [11.354, 6.769, 5.237], "face": "(100)", "cells_in_the_ending": 1, "outer_planes_before_relaxing": "Ca, O₂ at 0.6 Å, GeO at 1.4 Å, O at 2.0 Å", "on_the_relaxed_bare_face": "each element's outermost atom lies at a depth of 0.0 Å for Ca, 0.4 Å for O and 1.1 Å for Ge", "hse06_gap_eV": 5.45, "r2scan_rvv10_gap_without_spin_orbit_coupling_eV": 4.23, "spin_orbit_coupling_included": true, "bare_ionisation_energy_eV": 5.59, "bare_electron_affinity_eV": 0.14}, "film": {"formula": "Bi2O2Se", "space_group": "I4/mmm", "lattice_lengths_A": [3.884, 3.884, 12.224], "face": "(112)", "cells_in_the_ending": 1, "outer_planes_before_relaxing": "Bi, O₂Se at 0.7 Å, Bi at 1.5 Å, Bi at 2.5 Å", "on_the_relaxed_bare_face": "each element's outermost atom lies at a depth of 0.0 Å for Bi, 0.4 Å for Se and 0.4 Å for O", "note": "The lattice lengths are the unstrained crystal's, and the bare levels the strained film's.", "hse06_gap_eV": 0.86, "r2scan_rvv10_gap_without_spin_orbit_coupling_eV": 0.85, "spin_orbit_coupling_included": true, "bare_ionisation_energy_eV": 5.2, "bare_electron_affinity_eV": 4.34}, "fit": "1 cell of Bi₂O₂Se(112) on 1 of Ca₂GeO₄(100), with [1-10] along [001], in 35.5 Å² and 101 atoms; the film is strained by +1.0% and −4.7% in the plane and +1.7% along its normal", "values": {"valence_offset_eV": 1.97, "conduction_offset_eV": -2.62, "work_of_separation_J_per_m2": 1.36, "shortest_distance_across_A": 2.29, "interface_dipole_eV": 1.64, "alignment": "straddling (type I), with the lower conduction edge in Bi₂O₂Se and the higher valence edge in Bi₂O₂Se"}, "standard_errors": {}, "definitions": {"valence_offset_eV": "The film's valence edge less the substrate's.", "conduction_offset_eV": "The film's conduction edge less the substrate's.", "work_of_separation_J_per_m2": "The energy to part the interface into two relaxed slabs, with the film still strained.", "shortest_distance_across_A": "The shortest distance between an atom of the substrate and one of the film.", "interface_dipole_eV": "How far joining raises the film's levels against the substrate's, from where a common vacuum level puts them."}, "search": ["the learned potential PET-MAD, with D3's dispersion, relaxed 32 placings, and has a work of separation of 1.41 J/m² for this one", "Ca₂GeO₄ ends, before relaxing and in one cell of its face, in Ca, O₂ at 0.6 Å, GeO at 1.4 Å, O at 2.0 Å", "Bi₂O₂Se ends, before relaxing and in one cell of its face, in Bi, O₂Se at 0.7 Å, Bi at 1.5 Å, Bi at 2.5 Å"], "other_endings": [], "bonding": "shortest distance across 2.29 Å (Bi–O, the film's atom first); contacts within 1.17 times their covalent radii and 0.7 Å of both atoms' shortest: Bi–O 2.8 per nm² at 2.29 Å, O–Ca 5.6 per nm² at 2.36–2.41 Å", "structure": {"cell_A": [[5.237, 0.0, 0.0], [0.0, 6.769, 0.0], [0.0, 0.0, 57.6]], "symbols": "Ca O O Ge O O Ca Ca O O Ge O O Ca Ca O O Ge O O Ca Ca O O Ge O O Ca Ca O O Ge O O Ca Ca O O Ge O O Ca Ca O O Ge O O Ca Ca O O Ge O O Ca Bi O O Se Bi Bi O O Se Bi Bi O O Se Bi Bi O O Se Bi Bi O O Se Bi Bi O O Se Bi Bi O O Se Bi Bi O O Se Bi Bi O O Se Bi", "substrate_atoms": 56, "positions_from_the_learned_potential_A": [[2.79, 1.69, 6.75], [3.72, 3.6, 7.13], [3.72, 6.56, 7.13], [3.05, 5.08, 7.84], [1.34, 5.08, 8.04], [1.48, 1.69, 8.44], [0.05, 6.72, 8.95], [0.05, 3.43, 8.94], [3.82, 5.07, 9.47], [4.01, 1.69, 9.95], [2.27, 1.69, 10.07], [1.5, 3.08, 10.82], [1.5, 0.3, 10.82], [2.6, 5.08, 11.41], [5.2, 1.69, 12.09], [4.11, 3.68, 12.73], [4.11, 6.48, 12.73], [4.88, 5.08, 13.5], [1.39, 5.08, 13.54], [1.11, 1.69, 14.06], [2.62, 0.0, 14.59], [2.62, 3.38, 14.59], [4.13, 5.08, 15.12], [3.85, 1.69, 15.65], [0.36, 1.69, 15.69], [1.13, 3.09, 16.46], [1.13, 0.29, 16.46], [0.04, 5.08, 17.1], [2.66, 1.69, 17.76], [3.75, 3.68, 18.4], [3.75, 6.48, 18.4], [2.98, 5.08, 19.17], [1.23, 5.08, 19.21], [1.51, 1.69, 19.74], [0.0, 0.0, 20.27], [0.0, 3.38, 20.27], [3.73, 5.08, 20.8], [4.0, 1.69, 21.32], [2.26, 1.69, 21.36], [1.49, 3.09, 22.13], [1.49, 0.29, 22.13], [2.58, 5.08, 22.77], [5.2, 1.7, 23.44], [4.11, 3.69, 24.09], [4.11, 6.48, 24.06], [4.88, 5.09, 24.84], [1.38, 5.1, 24.87], [1.12, 1.7, 25.41], [2.62, 0.04, 25.87], [2.63, 3.39, 25.94], [4.1, 5.12, 26.46], [3.87, 1.67, 26.93], [0.35, 1.78, 27.02], [1.09, 3.24, 27.67], [1.1, 0.31, 27.77], [5.16, 5.07, 28.43], [2.29, 1.73, 50.85], [3.57, 3.44, 50.46], [1.01, 3.45, 50.46], [4.91, 0.24, 50.48], [2.29, 5.11, 49.86], [4.91, 2.93, 48.8], [0.99, 4.72, 48.04], [3.58, 4.72, 48.04], [2.29, 1.33, 48.08], [4.91, 6.42, 47.34], [2.29, 4.1, 46.25], [3.6, 5.85, 45.49], [0.98, 5.85, 45.49], [4.9, 2.47, 45.5], [2.29, 0.82, 44.73], [4.91, 5.24, 43.7], [0.98, 0.21, 42.95], [3.6, 0.22, 42.94], [2.29, 3.61, 42.95], [4.91, 1.96, 42.18], [2.29, 6.37, 41.15], [3.6, 1.35, 40.4], [0.98, 1.35, 40.4], [4.9, 4.74, 40.4], [2.29, 3.1, 39.64], [4.91, 0.74, 38.6], [0.98, 2.49, 37.85], [3.6, 2.49, 37.85], [2.29, 5.88, 37.85], [4.91, 4.23, 37.09], [2.29, 1.88, 36.06], [3.6, 3.63, 35.3], [0.98, 3.63, 35.3], [4.9, 0.25, 35.31], [2.28, 5.35, 34.58], [4.93, 2.99, 33.47], [0.99, 4.75, 32.79], [3.6, 4.77, 32.75], [2.27, 1.35, 32.75], [4.9, 6.51, 31.96], [2.33, 4.22, 31.03], [3.62, 5.91, 30.09], [1.05, 5.92, 30.33], [4.93, 2.5, 30.39], [2.25, 0.88, 29.67]], "relaxed_positions_A": [[2.79, 1.69, 6.75], [3.72, 3.6, 7.13], [3.72, 6.56, 7.13], [3.05, 5.08, 7.84], [1.34, 5.08, 8.04], [1.48, 1.69, 8.44], [0.05, 6.72, 8.95], [0.05, 3.43, 8.94], [3.82, 5.07, 9.47], [4.01, 1.69, 9.95], [2.27, 1.69, 10.07], [1.5, 3.08, 10.82], [1.5, 0.3, 10.82], [2.6, 5.08, 11.41], [5.2, 1.69, 12.09], [4.11, 3.68, 12.73], [4.11, 6.48, 12.73], [4.88, 5.08, 13.5], [1.39, 5.08, 13.54], [1.11, 1.69, 14.06], [2.62, 0.0, 14.59], [2.62, 3.38, 14.59], [4.13, 5.08, 15.12], [3.85, 1.69, 15.65], [0.36, 1.69, 15.69], [1.13, 3.09, 16.46], [1.13, 0.29, 16.46], [0.04, 5.08, 17.1], [2.66, 1.69, 17.76], [3.75, 3.68, 18.4], [3.75, 6.48, 18.4], [2.98, 5.08, 19.17], [1.23, 5.08, 19.21], [1.51, 1.69, 19.74], [0.0, 0.0, 20.27], [0.0, 3.38, 20.27], [3.73, 5.08, 20.8], [4.0, 1.69, 21.32], [2.26, 1.69, 21.36], [1.49, 3.09, 22.13], [1.49, 0.29, 22.13], [2.58, 5.08, 22.77], [5.2, 1.7, 23.44], [4.11, 3.69, 24.08], [4.11, 6.48, 24.06], [4.88, 5.09, 24.85], [1.38, 5.1, 24.88], [1.13, 1.7, 25.4], [2.62, 0.04, 25.88], [2.63, 3.39, 25.94], [4.1, 5.12, 26.46], [3.87, 1.67, 26.92], [0.36, 1.78, 27.01], [1.1, 3.24, 27.67], [1.1, 0.3, 27.77], [5.17, 5.07, 28.44], [2.29, 1.74, 50.86], [3.57, 3.45, 50.46], [1.01, 3.46, 50.46], [4.91, 0.24, 50.48], [2.29, 5.12, 49.87], [4.91, 2.94, 48.81], [1.0, 4.73, 48.04], [3.58, 4.73, 48.04], [2.29, 1.33, 48.08], [4.91, 6.43, 47.34], [2.29, 4.11, 46.25], [3.6, 5.86, 45.5], [0.98, 5.86, 45.5], [4.91, 2.48, 45.5], [2.29, 0.83, 44.74], [4.91, 5.24, 43.7], [0.98, 0.22, 42.95], [3.6, 0.22, 42.95], [2.29, 3.61, 42.95], [4.91, 1.97, 42.19], [2.29, 6.38, 41.16], [3.6, 1.36, 40.4], [0.98, 1.36, 40.4], [4.91, 4.75, 40.41], [2.29, 3.1, 39.64], [4.91, 0.75, 38.61], [0.98, 2.5, 37.85], [3.6, 2.5, 37.85], [2.29, 5.89, 37.86], [4.91, 4.24, 37.09], [2.29, 1.89, 36.06], [3.6, 3.64, 35.3], [0.98, 3.64, 35.3], [4.91, 0.26, 35.31], [2.28, 5.36, 34.58], [4.92, 3.01, 33.49], [0.99, 4.75, 32.78], [3.59, 4.77, 32.75], [2.27, 1.36, 32.75], [4.9, 6.5, 31.95], [2.32, 4.21, 31.03], [3.63, 5.9, 30.09], [1.05, 5.93, 30.32], [4.94, 2.5, 30.38], [2.24, 0.88, 29.67]], "largest_force_eV_per_A": 0.03}, "notes_on_the_results": {"warnings": ["The comparison with measurements had no search of the whole zone, and took every spin–orbit shift from r²SCAN, so it doesn't test how the edges of Bi₂O₂Se are found here."]}, "run_times": ["structure search with the learned potential PET-MAD and D3 (101 atoms): 168 s on 16 vCPUs (Intel Xeon).", "r²SCAN+rVV10 potentials and edges of a bulk crystal in our DFT code, 2 runs (5 to 28 atoms): 5 to 8 s each on 16 vCPUs (AMD EPYC).", "HSE06 band edges of a bulk crystal in our DFT code (28 atoms): 22 s on 60 vCPUs (AMD EPYC).", "HSE06 band edges of a bulk crystal in our DFT code (5 atoms): 6 s on 16 vCPUs (AMD EPYC).", "r²SCAN+rVV10 relaxation of a slab in our DFT code, 3 runs (45 to 101 atoms): 71 to 352 s each on 16 vCPUs (AMD EPYC).", "r²SCAN+rVV10 single point of a slab in our DFT code, 3 runs (45 to 101 atoms): 32 to 130 s each on 16 vCPUs (AMD EPYC).", "HSE06 band edges of Ca₂GeO₄, at listed points and over the zone, in our DFT code (28 atoms): 24 s on 16 vCPUs (AMD EPYC).", "HSE06 band edges of Bi₂O₂Se, at listed points and over the zone, in our DFT code (5 atoms): 14 s on 16 vCPUs (AMD EPYC).", "HSE06 band edges of Bi₂O₂Se over the zone, without and with spin–orbit coupling, each started from r²SCAN, in our DFT code (5 atoms): 34 s on 16 vCPUs (Intel Xeon)."]}